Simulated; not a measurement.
{"material": "R-3c TeO₃(11-20) on P6₃mc KSnAs(10-10)", "family": "junctions of semiconductors and insulators", "design": {"substrate": "KSnAs", "film": "TeO3", "fit": 1}, "method": "One abrupt interface between two stoichiometric slabs in vacuum, at 0 K, with the film strained to the substrate. Indices are on the axes of each space group's standard setting. Each crystal was relaxed beforehand in r²SCAN+rVV10 in VASP. The learned potential PET-MAD ranked its faces and endings, and with D3 chose the arrangement, and but for magnetic metals and some other magnets set the film's thinning and inner displacements and each slab's far face, which DFT holds as they are. r²SCAN+rVV10 in our DFT code (PAW, 480 eV, dipole correction) relaxed up to 6 Å on each side of the interface, and the same atoms of each slab alone, for up to three pairs of endings. The values are those of the pair with the highest work of separation less the cost of its two cuts, which is the potential's less what the bare slabs gain in DFT. Band edges are those of the unstrained bulk crystals in HSE06, plus any spin–orbit shift from r²SCAN in VASP, lined up by the atoms' potentials in each slab's middle, and followed to the interface along any field there.", "check_against_measurements": {"summary": "The valence offsets were compared with published measurements on 103 pairs, whatever face was measured, and the conduction offsets on 40, many of them derived from measured gaps. They were 0.91 and 0.93 eV off (root mean square). Half of the valence offsets were within 0.38 eV, but 19 missed by over 1 eV, and the worst by 3.9 eV. Sorted afterwards, those with a face that is said to be made neutral by a partly filled plane, or with a warning of a field, did no better than predicting no change, and those with a gap of over 6 eV were about 1.2 eV off. The work and the dipole are unchecked. About a fifth of the library was added after this comparison: most of its magnets, ordered alloys and semimetals, every crystal of over 24 atoms, and those with Pr, Nd or a noble gas.", "properties": {"valence offset": {"bar": "missed, with a mean error in a change of 0.92 eV, against a bar of 0.35 and 1.76 for predicting no change", "least_change_taken_as_resolved": "0.95 eV"}, "conduction offset": {"bar": "missed, with a mean error in a change of 0.70 eV, against a bar of 0.35 and 1.42 for predicting no change", "least_change_taken_as_resolved": "0.95 eV"}}}, "known_limit": "Our DFT code often warns that a k-mesh, which is shifted off Γ, lacks the crystal's symmetry. For 107 bulk crystals with that warning, the HSE06 gaps were within 0.1 eV of VASP's. Its effect on the slabs is untested.", "warnings": ["Nothing tests how far the two crystals would react in time, or whether this interface could be grown. Other faces, endings or oxygen contents can give very different values."], "caution": "Some of these results are doubtful; see the notes after them.", "substrate": {"formula": "KSnAs", "space_group": "P6_3mc", "lattice_lengths_A": [4.12, 4.12, 12.69], "face": "(10-10)", "cells_in_the_ending": 1, "outer_planes_before_relaxing": "Sn, KAs at 1.2 Å, KAs at 2.4 Å (the cut goes through a plane of Sn₂, and leaves it partly filled, with Sn)", "on_the_relaxed_bare_face": "each element's outermost atom lies at a depth of 0.0 Å for Sn, 0.0 Å for K and 0.4 Å for As", "hse06_gap_eV": 0.86, "r2scan_rvv10_gap_without_spin_orbit_coupling_eV": 0.72, "spin_orbit_coupling_included": true, "bare_ionisation_energy_eV": 3.01, "bare_electron_affinity_eV": 2.15}, "film": {"formula": "TeO3", "space_group": "R-3c", "lattice_lengths_A": [4.883, 4.883, 13.041], "face": "(11-20)", "cells_in_the_ending": 1, "outer_planes_before_relaxing": "O₃, Te₂ at 0.9 Å, O₃ at 1.7 Å, O₃ at 2.5 Å", "on_the_relaxed_bare_face": "each element's outermost atom lies at a depth of 0.0 Å for O and 1.4 Å for Te", "note": "The lattice lengths are the unstrained crystal's, and the bare levels the strained film's.", "hse06_gap_eV": 3.15, "r2scan_rvv10_gap_without_spin_orbit_coupling_eV": 2.13, "spin_orbit_coupling_included": true, "bare_ionisation_energy_eV": 11.23, "bare_electron_affinity_eV": 8.09}, "fit": "3 cells of TeO₃(11-20) on 2 of KSnAs(10-10), with [1-100] along [1-210], in 104.6 Å² and 276 atoms; the film is strained by −2.6% and −2.7% in the plane and +0.4% along its normal", "values": {"valence_offset_eV": -3.68, "conduction_offset_eV": -1.4, "work_of_separation_J_per_m2": 1.79, "shortest_distance_across_A": 2.02, "interface_dipole_eV": 4.54, "alignment": "a broken gap (type III), with the lower conduction edge in TeO₃ and the higher valence edge in KSnAs"}, "standard_errors": {"valence_offset_eV": 0.2, "conduction_offset_eV": 0.2, "interface_dipole_eV": 0.2}, "definitions": {"valence_offset_eV": "The film's valence edge less the substrate's.", "conduction_offset_eV": "The film's conduction edge less the substrate's.", "work_of_separation_J_per_m2": "The energy to part the interface into two relaxed slabs, with the film still strained.", "shortest_distance_across_A": "The shortest distance between an atom of the substrate and one of the film.", "interface_dipole_eV": "How far joining raises the film's levels against the substrate's, from where a common vacuum level puts them.", "standard_errors": "Rough allowances for tied endings, a field in a slab, charge in r²SCAN's bands or a semimetal's gap on the k-mesh. They aren't statistical, and leave out the method's own error."}, "search": ["the learned potential PET-MAD, with D3's dispersion, relaxed 30 placings of 2 pairs of endings, and has a work of separation of 1.93 J/m² for this one", "KSnAs ends, before relaxing and in one cell of its face, in Sn, KAs at 1.2 Å, KAs at 2.4 Å (the cut goes through a plane of Sn₂, and leaves it partly filled, with Sn)", "TeO₃ ends, before relaxing and in one cell of its face, in O₃, Te₂ at 0.9 Å, O₃ at 1.7 Å, O₃ at 2.5 Å"], "other_endings": [], "bonding": "shortest distance across 2.02 Å (O–Sn, the film's atom first); contacts within 1.17 times their covalent radii and 0.7 Å of both atoms' shortest: O–Sn 2.9 per nm² at 2.02–2.30 Å, O–K 6.7 per nm² at 2.52–2.74 Å", "structure": {"cell_A": [[8.239, 0.0, 0.0], [0.0, 12.69, 0.0], [0.0, 0.0, 60.48]], "symbols": "Sn K As K As Sn Sn K As K As Sn Sn K As K As Sn Sn K As K As Sn Sn K As K As Sn Sn K As K As Sn Sn K As K As Sn Sn K As K As Sn Sn K As K As Sn Sn K As K As Sn Sn K As K As Sn Sn K As K As Sn Sn K As K As Sn Sn K As K As Sn O O O Te Te O O O O O O Te Te O O O O O O Te Te O O O O O O Te Te O O O O O O Te Te O O O O O O Te Te O O O O O O Te Te O O O O O O Te Te O O O O O O Te Te O O O O O O Te Te O O O O O O Te Te O O O O O O Te Te O O O O O O Te Te O O O O O O Te Te O O O O O O Te Te O O O O O O Te Te O O O O O O Te Te O O O O O O Te Te O O O O O O Te Te O O O O O O Te Te O O O O O O Te Te O O O O O O Te Te O O O O O O Te Te O O O O O O Te Te O O O", "substrate_atoms": 84, "positions_from_the_learned_potential_A": [[2.03, 10.26, 7.51], [4.11, 0.61, 7.55], [4.09, 8.61, 7.86], [2.04, 6.09, 8.69], [2.05, 2.59, 8.93], [0.01, 9.98, 10.25], [8.23, 3.63, 10.26], [2.06, 0.16, 11.23], [2.07, 8.62, 11.43], [0.0, 6.35, 12.61], [0.0, 2.27, 12.61], [2.06, 9.93, 13.8], [2.06, 3.59, 13.8], [4.12, 0.0, 14.99], [4.12, 8.61, 14.99], [2.06, 6.35, 16.18], [2.06, 2.27, 16.18], [0.0, 9.93, 17.37], [0.0, 3.59, 17.37], [2.06, 0.0, 18.56], [2.06, 8.61, 18.56], [0.0, 6.35, 19.75], [0.0, 2.27, 19.75], [2.06, 9.93, 20.94], [2.06, 3.59, 20.94], [4.12, 0.0, 22.13], [4.12, 8.61, 22.13], [2.06, 6.35, 23.32], [2.06, 2.27, 23.32], [0.0, 9.93, 24.5], [0.0, 3.59, 24.5], [2.06, 0.0, 25.69], [2.06, 8.61, 25.69], [0.13, 6.31, 27.12], [8.23, 2.24, 26.82], [2.18, 10.01, 28.01], [2.06, 3.47, 28.05], [3.98, 11.42, 30.99], [4.02, 8.54, 29.4], [2.41, 6.41, 31.48], [1.89, 1.84, 30.2], [8.13, 3.28, 31.6], [6.15, 10.26, 7.51], [8.23, 0.61, 7.55], [8.21, 8.61, 7.86], [6.16, 6.09, 8.69], [6.17, 2.59, 8.93], [4.13, 9.98, 10.25], [4.11, 3.63, 10.26], [6.18, 0.16, 11.23], [6.19, 8.62, 11.43], [4.12, 6.35, 12.61], [4.12, 2.27, 12.61], [6.18, 9.93, 13.8], [6.18, 3.59, 13.8], [8.24, 0.0, 14.99], [8.24, 8.61, 14.99], [6.18, 6.35, 16.18], [6.18, 2.27, 16.18], [4.12, 9.93, 17.37], [4.12, 3.59, 17.37], [6.18, 0.0, 18.56], [6.18, 8.61, 18.56], [4.12, 6.35, 19.75], [4.12, 2.27, 19.75], [6.18, 9.93, 20.94], [6.18, 3.59, 20.94], [8.24, 0.0, 22.13], [8.24, 8.61, 22.13], [6.18, 6.35, 23.32], [6.18, 2.27, 23.32], [4.12, 9.93, 24.5], [4.12, 3.59, 24.5], [6.18, 0.0, 25.69], [6.18, 8.61, 25.69], [4.06, 6.25, 27.01], [4.12, 2.25, 26.81], [6.22, 9.11, 28.26], [6.17, 3.54, 28.0], [8.2, 11.7, 31.4], [0.19, 8.88, 29.46], [6.54, 6.58, 31.05], [6.31, 1.83, 30.05], [4.15, 2.39, 31.3], [5.47, 4.05, 52.97], [5.05, 1.19, 52.93], [2.49, 0.55, 52.34], [3.96, 1.55, 51.55], [1.04, 12.22, 51.55], [5.24, 2.67, 50.62], [2.41, 11.04, 50.84], [2.59, 2.73, 50.84], [3.89, 0.48, 49.98], [1.11, 0.61, 49.98], [3.87, 4.78, 49.91], [7.97, 1.62, 49.13], [2.52, 3.69, 49.13], [1.12, 2.66, 48.37], [3.83, 2.63, 48.26], [6.66, 2.69, 48.27], [5.29, 4.78, 47.53], [5.21, 0.54, 47.53], [2.5, 0.54, 47.41], [3.87, 1.6, 46.63], [1.13, 12.18, 46.63], [5.24, 2.66, 45.89], [2.47, 11.09, 45.78], [2.53, 2.68, 45.78], [3.9, 0.57, 45.03], [1.09, 0.51, 45.03], [3.87, 4.77, 44.93], [7.99, 1.6, 44.18], [2.5, 3.72, 44.18], [1.13, 2.66, 43.44], [3.84, 2.63, 43.33], [6.65, 2.68, 43.33], [5.28, 4.8, 42.58], [5.21, 0.51, 42.57], [2.5, 0.54, 42.48], [3.87, 1.6, 41.73], [1.13, 12.18, 41.73], [5.24, 2.66, 40.99], [2.47, 11.09, 40.88], [2.53, 2.68, 40.88], [3.9, 0.57, 40.12], [1.09, 0.51, 40.12], [3.87, 4.77, 40.02], [7.99, 1.6, 39.28], [2.5, 3.72, 39.28], [1.12, 2.66, 38.47], [3.84, 2.68, 38.34], [6.62, 2.63, 38.39], [5.27, 4.83, 37.59], [5.16, 0.5, 37.58], [2.47, 0.6, 37.47], [3.88, 1.64, 36.74], [1.1, 12.18, 36.83], [5.32, 2.63, 35.95], [2.5, 11.19, 35.9], [2.57, 2.63, 35.7], [3.94, 0.6, 35.03], [1.06, 0.39, 35.04], [3.95, 4.75, 35.23], [2.45, 10.09, 34.39], [5.26, 12.16, 34.37], [3.88, 11.1, 33.53], [4.09, 2.63, 33.23], [6.89, 2.21, 33.05], [2.73, 8.28, 52.97], [2.3, 5.42, 52.93], [7.99, 4.78, 52.34], [1.22, 5.78, 51.55], [6.53, 3.76, 51.55], [2.49, 6.9, 50.62], [7.9, 2.58, 50.84], [8.08, 6.96, 50.84], [1.14, 4.71, 49.98], [6.6, 4.84, 49.98], [1.12, 9.01, 49.91], [5.22, 5.85, 49.13], [8.01, 7.92, 49.13], [6.62, 6.89, 48.37], [1.09, 6.86, 48.26], [3.91, 6.92, 48.27], [2.54, 9.01, 47.53], [2.46, 4.77, 47.53], [7.99, 4.77, 47.41], [1.13, 5.83, 46.63], [6.62, 3.72, 46.63], [2.5, 6.89, 45.89], [7.96, 2.63, 45.78], [8.02, 6.91, 45.78], [1.16, 4.8, 45.03], [6.59, 4.74, 45.03], [1.13, 9.0, 44.93], [5.25, 5.83, 44.18], [7.99, 7.94, 44.18], [6.62, 6.89, 43.44], [1.09, 6.86, 43.33], [3.9, 6.91, 43.33], [2.53, 9.03, 42.58], [2.47, 4.74, 42.57], [7.99, 4.77, 42.48], [1.13, 5.83, 41.73], [6.62, 3.72, 41.73], [2.5, 6.89, 40.99], [7.96, 2.63, 40.88], [8.02, 6.91, 40.88], [1.16, 4.8, 40.12], [6.59, 4.74, 40.12], [1.13, 9.0, 40.02], [5.25, 5.83, 39.28], [7.99, 7.94, 39.28], [6.6, 6.91, 38.48], [1.09, 6.89, 38.35], [3.9, 6.88, 38.36], [2.53, 9.06, 37.59], [2.47, 4.72, 37.63], [7.96, 4.78, 37.58], [1.15, 5.77, 36.8], [6.6, 3.72, 36.84], [2.49, 6.87, 35.96], [8.04, 2.72, 35.96], [7.97, 6.84, 35.95], [1.18, 4.84, 35.14], [6.63, 4.65, 35.04], [1.13, 9.01, 35.23], [7.98, 1.64, 34.46], [2.63, 3.79, 34.14], [1.13, 2.36, 33.35], [0.75, 7.54, 32.91], [4.57, 5.63, 32.7], [8.22, 12.51, 52.97], [7.79, 9.65, 52.93], [5.24, 9.01, 52.34], [6.71, 10.01, 51.55], [3.79, 7.99, 51.55], [7.99, 11.13, 50.62], [5.16, 6.81, 50.84], [5.33, 11.19, 50.84], [6.63, 8.94, 49.98], [3.85, 9.07, 49.98], [6.61, 0.55, 49.91], [2.48, 10.08, 49.13], [5.27, 12.15, 49.13], [3.87, 11.12, 48.37], [6.58, 11.09, 48.26], [1.16, 11.15, 48.27], [8.03, 0.55, 47.53], [7.95, 9.0, 47.53], [5.24, 9.0, 47.41], [6.62, 10.06, 46.63], [3.87, 7.94, 46.63], [7.99, 11.12, 45.89], [5.21, 6.86, 45.78], [5.28, 11.14, 45.78], [6.65, 9.03, 45.03], [3.84, 8.97, 45.03], [6.62, 0.54, 44.93], [2.5, 10.06, 44.18], [5.25, 12.18, 44.18], [3.87, 11.12, 43.44], [6.59, 11.09, 43.33], [1.16, 11.14, 43.33], [8.02, 0.57, 42.58], [7.96, 8.97, 42.57], [5.25, 9.0, 42.48], [6.62, 10.06, 41.73], [3.87, 7.94, 41.73], [7.99, 11.12, 40.99], [5.21, 6.86, 40.88], [5.28, 11.14, 40.88], [6.65, 9.03, 40.12], [3.84, 8.97, 40.12], [6.62, 0.54, 40.02], [2.5, 10.06, 39.28], [5.25, 12.18, 39.28], [3.86, 11.12, 38.47], [6.58, 11.13, 38.35], [1.15, 11.11, 38.38], [8.01, 0.58, 37.61], [7.96, 8.96, 37.61], [5.23, 9.0, 37.47], [6.66, 10.04, 36.8], [3.82, 7.94, 36.79], [8.0, 11.11, 35.97], [5.23, 6.99, 35.84], [5.27, 11.01, 35.85], [6.72, 9.14, 34.98], [3.78, 8.87, 34.97], [6.65, 0.51, 35.19], [5.28, 5.78, 34.4], [8.04, 7.89, 34.42], [6.58, 6.93, 33.56], [6.09, 12.1, 32.74], [1.53, 10.36, 32.84]], "relaxed_positions_A": [[2.03, 10.26, 7.51], [4.11, 0.61, 7.55], [4.09, 8.61, 7.86], [2.04, 6.09, 8.69], [2.05, 2.59, 8.93], [0.01, 9.98, 10.25], [8.23, 3.63, 10.26], [2.06, 0.16, 11.23], [2.07, 8.62, 11.43], [0.0, 6.35, 12.61], [0.0, 2.27, 12.61], [2.06, 9.93, 13.8], [2.06, 3.59, 13.8], [4.12, 0.0, 14.99], [4.12, 8.61, 14.99], [2.06, 6.35, 16.18], [2.06, 2.27, 16.18], [0.0, 9.93, 17.37], [0.0, 3.59, 17.37], [2.06, 0.0, 18.56], [2.06, 8.61, 18.56], [0.0, 6.35, 19.75], [0.0, 2.27, 19.75], [2.06, 9.93, 20.94], [2.06, 3.59, 20.94], [4.12, 0.0, 22.13], [4.12, 8.61, 22.13], [2.06, 6.35, 23.32], [2.06, 2.27, 23.32], [0.0, 9.93, 24.5], [0.0, 3.59, 24.5], [2.06, 0.0, 25.69], [2.06, 8.61, 25.69], [0.09, 6.35, 27.06], [8.25, 2.28, 26.86], [2.08, 9.98, 28.04], [2.08, 3.58, 28.03], [3.86, 11.88, 30.91], [4.02, 8.74, 29.48], [2.19, 6.38, 31.5], [2.1, 2.2, 30.31], [8.16, 3.4, 31.57], [6.15, 10.26, 7.51], [8.23, 0.61, 7.55], [8.21, 8.61, 7.86], [6.16, 6.09, 8.69], [6.17, 2.59, 8.93], [4.13, 9.98, 10.25], [4.11, 3.63, 10.26], [6.18, 0.16, 11.23], [6.19, 8.62, 11.43], [4.12, 6.35, 12.61], [4.12, 2.27, 12.61], [6.18, 9.93, 13.8], [6.18, 3.59, 13.8], [8.24, 0.0, 14.99], [8.24, 8.61, 14.99], [6.18, 6.35, 16.18], [6.18, 2.27, 16.18], [4.12, 9.93, 17.37], [4.12, 3.59, 17.37], [6.18, 0.0, 18.56], [6.18, 8.61, 18.56], [4.12, 6.35, 19.75], [4.12, 2.27, 19.75], [6.18, 9.93, 20.94], [6.18, 3.59, 20.94], [8.24, 0.0, 22.13], [8.24, 8.61, 22.13], [6.18, 6.35, 23.32], [6.18, 2.27, 23.32], [4.12, 9.93, 24.5], [4.12, 3.59, 24.5], [6.18, 0.0, 25.69], [6.18, 8.61, 25.69], [4.05, 6.35, 27.05], [4.13, 2.27, 26.85], [6.2, 9.25, 28.25], [6.19, 3.6, 27.98], [8.11, 11.77, 31.28], [0.13, 8.79, 29.48], [6.27, 6.51, 30.86], [6.36, 1.97, 30.11], [4.39, 3.04, 31.44], [5.44, 3.97, 52.91], [5.01, 1.1, 52.87], [2.46, 0.47, 52.28], [3.93, 1.46, 51.49], [1.01, 12.13, 51.49], [5.21, 2.58, 50.55], [2.38, 10.95, 50.78], [2.56, 2.64, 50.78], [3.86, 0.39, 49.91], [1.07, 0.52, 49.92], [3.84, 4.69, 49.85], [7.94, 1.53, 49.07], [2.49, 3.61, 49.07], [1.09, 2.57, 48.31], [3.8, 2.54, 48.2], [6.62, 2.6, 48.2], [5.25, 4.69, 47.47], [5.17, 0.45, 47.47], [2.47, 0.46, 47.35], [3.84, 1.51, 46.57], [1.09, 12.09, 46.57], [5.21, 2.57, 45.83], [2.44, 11.01, 45.72], [2.5, 2.59, 45.72], [3.87, 0.48, 44.97], [1.06, 0.43, 44.97], [3.84, 4.68, 44.87], [7.96, 1.51, 44.12], [2.47, 3.63, 44.12], [1.09, 2.57, 43.38], [3.81, 2.55, 43.27], [6.62, 2.59, 43.27], [5.24, 4.71, 42.51], [5.18, 0.43, 42.51], [2.47, 0.45, 42.42], [3.84, 1.51, 41.67], [1.09, 12.09, 41.67], [5.21, 2.57, 40.92], [2.44, 11.01, 40.82], [2.5, 2.59, 40.82], [3.87, 0.48, 40.06], [1.06, 0.43, 40.06], [3.84, 4.68, 39.96], [7.96, 1.51, 39.22], [2.47, 3.63, 39.22], [1.08, 2.58, 38.46], [3.78, 2.58, 38.31], [6.64, 2.57, 38.32], [5.24, 4.71, 37.6], [5.12, 0.43, 37.58], [2.44, 0.51, 37.46], [3.83, 1.54, 36.71], [1.1, 12.09, 36.75], [5.25, 2.56, 35.96], [2.46, 11.11, 35.86], [2.57, 2.58, 35.73], [3.87, 0.47, 35.06], [0.97, 0.39, 35.11], [3.9, 4.72, 35.0], [2.31, 9.94, 34.34], [5.15, 12.05, 34.28], [3.8, 10.9, 33.47], [3.97, 2.36, 33.29], [6.83, 2.29, 33.07], [2.69, 8.2, 52.91], [2.27, 5.33, 52.87], [7.95, 4.7, 52.28], [1.19, 5.69, 51.49], [6.5, 3.67, 51.49], [2.46, 6.81, 50.55], [7.87, 2.49, 50.78], [8.05, 6.87, 50.78], [1.11, 4.62, 49.91], [6.57, 4.75, 49.92], [1.09, 8.92, 49.85], [5.19, 5.76, 49.07], [7.98, 7.84, 49.07], [6.58, 6.8, 48.31], [1.05, 6.77, 48.2], [3.88, 6.83, 48.2], [2.51, 8.92, 47.47], [2.43, 4.68, 47.47], [7.96, 4.69, 47.35], [1.09, 5.74, 46.57], [6.59, 3.63, 46.57], [2.47, 6.8, 45.83], [7.93, 2.55, 45.72], [7.99, 6.82, 45.72], [1.13, 4.71, 44.97], [6.55, 4.66, 44.97], [1.09, 8.91, 44.87], [5.21, 5.74, 44.12], [7.96, 7.86, 44.12], [6.59, 6.8, 43.38], [1.06, 6.78, 43.27], [3.87, 6.82, 43.27], [2.5, 8.94, 42.51], [2.44, 4.66, 42.51], [7.96, 4.68, 42.42], [1.09, 5.74, 41.67], [6.59, 3.63, 41.67], [2.47, 6.8, 40.92], [7.93, 2.55, 40.82], [7.99, 6.82, 40.82], [1.13, 4.71, 40.06], [6.55, 4.66, 40.06], [1.09, 8.91, 39.96], [5.21, 5.74, 39.22], [7.96, 7.86, 39.22], [6.57, 6.82, 38.47], [1.02, 6.8, 38.29], [3.9, 6.8, 38.34], [2.56, 8.93, 37.62], [2.42, 4.66, 37.62], [7.91, 4.72, 37.51], [1.11, 5.68, 36.71], [6.57, 3.66, 36.76], [2.46, 6.81, 35.98], [7.95, 2.62, 35.92], [8.02, 6.78, 35.82], [1.19, 4.73, 35.11], [6.56, 4.62, 35.04], [1.05, 9.09, 35.52], [7.89, 1.56, 34.39], [2.63, 3.56, 34.05], [1.09, 2.17, 33.36], [1.66, 8.16, 33.34], [4.62, 4.92, 32.18], [8.19, 12.43, 52.91], [7.76, 9.56, 52.87], [5.21, 8.93, 52.28], [6.68, 9.92, 51.49], [3.76, 7.9, 51.49], [7.95, 11.04, 50.55], [5.12, 6.72, 50.78], [5.3, 11.1, 50.78], [6.6, 8.85, 49.91], [3.82, 8.98, 49.92], [6.58, 0.46, 49.85], [2.44, 9.99, 49.07], [5.23, 12.07, 49.07], [3.84, 11.03, 48.31], [6.55, 11.0, 48.2], [1.13, 11.06, 48.2], [8.0, 0.46, 47.47], [7.92, 8.91, 47.47], [5.21, 8.92, 47.35], [6.59, 9.97, 46.57], [3.84, 7.86, 46.57], [7.96, 11.03, 45.83], [5.18, 6.78, 45.72], [5.24, 11.05, 45.72], [6.62, 8.94, 44.97], [3.81, 8.89, 44.97], [6.59, 0.45, 44.87], [2.47, 9.97, 44.12], [5.21, 12.09, 44.12], [3.84, 11.03, 43.38], [6.56, 11.01, 43.27], [1.13, 11.05, 43.27], [7.99, 0.48, 42.51], [7.93, 8.89, 42.51], [5.21, 8.91, 42.42], [6.59, 9.97, 41.67], [3.84, 7.86, 41.67], [7.96, 11.03, 40.92], [5.18, 6.78, 40.82], [5.24, 11.05, 40.82], [6.62, 8.94, 40.06], [3.81, 8.89, 40.06], [6.59, 0.45, 39.96], [2.47, 9.97, 39.22], [5.21, 12.09, 39.22], [3.82, 11.05, 38.47], [6.51, 11.03, 38.3], [1.14, 11.02, 38.33], [8.02, 0.47, 37.62], [7.89, 8.9, 37.62], [5.21, 8.94, 37.45], [6.61, 9.95, 36.72], [3.85, 7.84, 36.73], [7.9, 11.11, 36.0], [5.19, 6.83, 35.88], [5.25, 10.94, 35.79], [6.74, 9.01, 34.97], [3.73, 8.83, 35.05], [6.56, 0.4, 35.07], [5.25, 5.74, 34.21], [8.26, 7.97, 34.4], [7.39, 7.08, 33.08], [5.91, 12.14, 32.63], [1.15, 10.78, 33.23]], "largest_force_eV_per_A": 0.034}, "notes_on_the_results": {"warnings": ["Alone, the slab of KSnAs has states deep in its gap, as a face that isn't fully reconstructed does. Its bare levels, the dipole and the work may therefore be far from a real surface's, and so may the line-up where the crystals hardly bond.", "Alone, the slab of TeO₃ has states deep in its gap, as a face that isn't fully reconstructed does. Its bare levels, the dipole and the work may therefore be far from a real surface's, and so may the line-up where the crystals hardly bond.", "In r²SCAN's narrower gaps the two crystals' bands overlap, so charge that passes between them may make the offsets too small.", "The joined cell has rearranged, moving an atom of K in KSnAs by 2.2 Å and an atom of O in TeO₃ by 2.4 Å, and another search could end elsewhere.", "The crystals have begun to react or mix, and the values include that. These atoms have lost at least half of their shortest bonds to their own crystal, and are bonded to the other: 1 O of TeO₃ (from Te to K)."]}, "run_times": ["structure search with the learned potential PET-MAD and D3 (276 atoms): 1,109 s on 16 vCPUs (AMD EPYC).", "r²SCAN+rVV10 potentials and edges of a bulk crystal in our DFT code, 2 runs (6 to 8 atoms): 7 to 12 s each on 16 vCPUs (Intel Xeon).", "HSE06 band edges of a bulk crystal in our DFT code, 2 runs (6 to 8 atoms): 11 to 14 s each on 16 vCPUs (AMD EPYC).", "r²SCAN+rVV10 relaxation of a slab in our DFT code, 3 runs (84 to 276 atoms): 109 to 3,125 s each on 16 vCPUs (AMD EPYC).", "r²SCAN+rVV10 single point of a slab in our DFT code (276 atoms): 461 s on 60 vCPUs (Intel Xeon).", "r²SCAN+rVV10 single point of a slab in our DFT code, 2 runs (84 to 192 atoms): 116 to 157 s each on 16 vCPUs (AMD EPYC)."]}